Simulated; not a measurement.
{"property": "nucleation of a metal on a surface: a small cluster, flat against heaped", "metal": "Cu", "atoms": 2, "substrate": "Ru(0001), with a full layer of H in fcc hollows", "series": ["Cu clusters on Ru(0001), with a full layer of H in fcc hollows, by the number of atoms", "Clusters of 2 atoms on Ru(0001), with a full layer of H in fcc hollows, by the metal", "Clusters of 2 Cu atoms, by the substrate"], "slab": "The slab was cut from the bulk crystal, with 4 atomic layers. The lowest 2 are held at the bulk's places. Its cell has 80 atoms.", "method": "Plane-wave PAW DFT, with a dipole correction, a 3×3 k-mesh and 0.15 eV of Gaussian smearing, from which the energies are extrapolated to none. r²SCAN+rVV10 (cutoff 510 eV) chose the structures. RPBE (510 eV) and PBEsol (510 eV) relaxed those again wherever they give a value, with no wider search. All are on r²SCAN+rVV10's lattice. In the DFT code each final energy had a search for lower electronic states with collinear spins, which doesn't try every magnetic order. There is no spin–orbit, zero-point or thermal term, and no vibrations were calculated. The free atom is in each method's lowest state, which needn't be the real atom's.", "search": "The learned potentials PET-MAD-S v1.6.0 and PET-OMat-S v1.0.0 (with D3) and a third one relaxed 350 random, grown and altered starts, and any that split or came within 4.3 Å of its periodic image was dropped. r²SCAN+rVV10 at 450 eV on a 2×2 k-mesh shifted off Γ began to relax 5 of their low structures, and went on with 4, of which 3 had the full settings. A potential also chose some of the relaxations' steps, but every structure here ends on DFT's own forces (at most 0.06 eV/Å, or 0.08 in the other relaxed methods).", "definitions": "A cluster is heaped if an atom sits on top of others, or stands over 1.2 Å above one and clearly further from the slab, so an upright one counts. Any other is called flat, and can be tilted, puckered or even three-dimensional. Either may be a saddle. One under which a bond of the slab has parted counts apart, as reacted. Reactions, alloying and defects weren't searched for. But for their difference, the energies are of the lower of flat and heaped, and a positive binding is a gain.", "known_errors": "This method missed our own marks against measurements. In r²SCAN+rVV10, dimers' binding on metals had a median error of 47% (0.09 eV; always guessing the measured median gives 34%), too strong in 6 of 14, with the right sign in 10 of 11 changes over 0.1 eV. Lone atoms' binding, nearly all on metals, had a median error of 26% (0.53 eV; always guessing the measured median gives 15%), too strong in 21 of 26, with the right sign in 48 of 62 changes over 0.1 eV. Whether the flat cluster of six is the lower gave the observed wetting in 50 of 59 pairs, and wrongly said 'wets' in 9 and 'does not wet' in 0, while guessing that metals alone are wetted gets 50. No nitride, silica or passivated face was among these. A search of twice the effort from another seed, on 25 random pairs of this sort, ended over 0.1 eV lower for 8 of 129 structures and as much higher for 1 (by at most 1.2 eV, or 11% of that one's binding against free atoms). It found 6 forms that the first hadn't, and missed 3. With a denser mesh (and a metal one layer thicker) or a wider sheet, the binding per atom of 12 clusters of four against free atoms moved by at most 0.09 eV (2%). Heaped less flat moved by at most 0.11 eV (10% of its mean size), but for one case whose new search missed the lowest heap, by 2.0 eV.", "doubts": ["Some of these results are doubtful; see the notes after them."], "energies_eV": {"heaped less flat, for the whole cluster (positive if flat is lower)": {"r²SCAN+rVV10": 1.56, "RPBE": 0.82, "PBEsol": 1.54}, "binding per atom, against lone adatoms": {"r²SCAN+rVV10": 0.18, "RPBE": 0.15, "PBEsol": 0.19}, "binding of the last atom, against a lone adatom": {"r²SCAN+rVV10": 0.36, "RPBE": 0.29, "PBEsol": 0.38}, "energy per atom over the bulk metal": {"r²SCAN+rVV10": 1.14, "RPBE": 1.01, "PBEsol": 1.07}, "binding per atom, against free atoms": {"r²SCAN+rVV10": 2.99, "RPBE": 2.03, "PBEsol": 3.01}}, "agreement_on_the_sign": {"heaped less flat, for the whole cluster (positive if flat is lower)": "all 3 methods agree", "binding per atom, against lone adatoms": "all 3 methods agree"}, "reacted_over_the_lowest_intact_in_r²SCAN+rVV10_eV": -0.75, "structures_in_r²SCAN+rVV10": {"surface_cell_ang": [[10.79, 0.0], [-5.39, 9.34]], "flat": {"shape": "a line", "raised_atoms": 0, "distances_between_neighbours_ang": [2.41], "each_atom's_nearest_in_the_slab_ang": ["H 1.81, H 1.86, H 1.88, Ru 2.54, Ru 2.55, Ru 2.61", "H 1.81, H 1.86, H 1.88, Ru 2.54, Ru 2.55, Ru 2.61"], "heights_over_the_clean_slab's_highest_atom_but_H_ang": [2.01, 2.01], "largest_move_of_a_slab_atom_but_H_ang": 0.08, "bader_charge_e": 0.55, "atoms'_Hirshfeld_moments_muB": [0.0, 0.0], "moment_of_the_cell_muB": 0.0, "work_function_eV": 4.37, "binding_within_the_cluster_lifted_off_and_frozen_eV": 2.07, "binding_of_that_frozen_cluster_to_the_slab_eV": 3.92, "distance_to_its_periodic_image_ang": 8.4, "atoms_from_its_middle_ang": ["Cu 0.60 -1.05 0.00", "Cu -0.60 1.05 0.00"], "nearest_slab_atoms_ang": ["H -1.06 -0.62 -0.56", "H 2.11 -0.41 -0.89", "H 0.70 2.03 -0.89", "H -1.99 1.97 -0.87", "H 0.71 -2.71 -0.87", "Ru 0.72 0.42 -2.07", "Ru -2.03 0.38 -2.00", "Ru -0.69 -1.95 -2.00", "Ru 2.05 -1.95 -1.98", "Ru -0.67 2.75 -1.98", "H -3.38 -0.37 -0.97", "H -2.01 -2.75 -0.98", "H 3.37 -2.71 -0.96", "H -0.67 4.27 -0.96"]}, "heaped": {"shape": "a line", "raised_atoms": 1, "distances_between_neighbours_ang": [2.22], "each_atom's_nearest_in_the_slab_ang": ["H 3.62", "H 1.89, H 1.89, H 1.90, Ru 2.64, Ru 2.64, Ru 2.64"], "heights_over_the_clean_slab's_highest_atom_but_H_ang": [4.35, 2.13], "largest_move_of_a_slab_atom_but_H_ang": 0.01, "bader_charge_e": 0.13, "atoms'_Hirshfeld_moments_muB": [0.0, 0.0], "moment_of_the_cell_muB": 0.0, "work_function_eV": 4.9, "binding_within_the_cluster_lifted_off_and_frozen_eV": 2.25, "binding_of_that_frozen_cluster_to_the_slab_eV": 2.18, "distance_to_its_periodic_image_ang": 10.8, "atoms_from_its_middle_ang": ["Cu 0.01 0.00 1.11", "Cu -0.01 0.00 -1.11"], "nearest_slab_atoms_ang": ["H -1.38 0.80 -2.15", "H -0.01 -1.58 -2.15", "H 1.36 0.80 -2.15", "Ru -0.01 1.57 -3.23", "Ru 1.34 -0.78 -3.24", "Ru -1.37 -0.78 -3.24", "H -0.01 3.13 -2.21", "H -2.72 -1.56 -2.21", "H 2.69 -1.56 -2.21"]}, "reacted": {"shape": "a line", "distances_between_neighbours_ang": [2.38], "each_atom's_nearest_in_the_slab_ang": ["H 1.63, H 1.84, Ru 2.60, Ru 2.61, Ru 2.65", "H 1.63, H 1.84, Ru 2.60, Ru 2.61, Ru 2.64"], "heights_over_the_clean_slab's_highest_atom_but_H_ang": [2.08, 2.08], "slab_bonds_parted": {"H–Ru": 3}, "largest_move_of_a_slab_atom_but_H_ang": 0.07, "bader_charge_e": 0.74, "atoms'_Hirshfeld_moments_muB": [0.0, 0.0], "moment_of_the_cell_muB": 0.0, "work_function_eV": 4.75, "distance_to_its_periodic_image_ang": 8.4, "atoms_from_its_middle_ang": ["Cu -1.19 0.00 0.00", "Cu 1.19 0.00 0.00"], "nearest_slab_atoms_ang": ["H 0.00 0.15 1.10", "H -2.63 0.69 -0.91", "H 2.63 0.69 -0.91", "H 1.41 -1.63 -0.99", "H -1.41 -1.63 -0.99", "Ru 0.00 -0.84 -2.15", "Ru -1.35 1.53 -2.11", "Ru 1.35 1.53 -2.11", "Ru 2.68 -0.80 -2.03", "Ru -2.68 -0.80 -2.03", "H -1.33 3.05 -1.04", "H 1.33 3.05 -1.04"]}}, "lone_adatom": {"binding_against_the_free_atom_eV": {"r²SCAN+rVV10": 2.81, "RPBE": 1.89, "PBEsol": 2.82}, "in_r²SCAN+rVV10": {"each_atom's_nearest_in_the_slab_ang": ["H 1.83, H 1.84, H 1.84, Ru 2.55, Ru 2.55, Ru 2.55"], "heights_over_the_clean_slab's_highest_atom_but_H_ang": [1.99], "largest_move_of_a_slab_atom_but_H_ang": 0.03, "bader_charge_e": 0.36, "atoms'_Hirshfeld_moments_muB": [0.0], "moment_of_the_cell_muB": 0.0, "work_function_eV": 4.5}}, "free_atom's_unpaired_electrons": {"r²SCAN+rVV10": 1.0, "RPBE": 1.0, "PBEsol": 1.0}, "bulk_metal_cohesive_energy_eV": {"r²SCAN+rVV10": 4.14, "RPBE": 3.04, "PBEsol": 4.08}, "clean_slab_in_r²SCAN+rVV10": {"work_function_eV": 5.06}, "notes_on_the_results": {"doubts": ["With 2 Cu a reacted structure lies lower in r²SCAN+rVV10, so the intact ones that the energies use are only metastable."]}, "run_times": ["relaxations with a learned potential, and not DFT, 3 runs (81 to 82 atoms): 4 to 9 s each on one shared H100.", "search for a cluster's structures on the learned potential PET-MAD-S v1.6.0, 2 runs (81 to 82 atoms): 163 to 412 s each on 8 vCPUs (AMD EPYC).", "search for a cluster's structures on the learned potential PET-OMat-S v1.0.0, 2 runs (81 to 82 atoms): 93 to 229 s each on 8 vCPUs (AMD EPYC).", "r²SCAN+rVV10 points of a first look at a cluster, in the DFT code, 3 runs (81 to 82 atoms): 78 to 269 s each on 8 vCPUs (AMD EPYC, Intel Xeon).", "r²SCAN+rVV10 points of a first look at a cluster (first steps chosen on PET-MAD-S v1.6.0, corrected to them), in the DFT code, 4 runs (81 to 82 atoms): 110 to 678 s each on 8 vCPUs (AMD EPYC, Intel Xeon).", "r²SCAN+rVV10 points of a first look at a cluster (first steps chosen on PET-OMat-S v1.0.0, corrected to them), in the DFT code, 4 runs (81 to 82 atoms): 121 to 362 s each on 8 vCPUs (AMD EPYC, Intel Xeon).", "r²SCAN+rVV10 points that relax a cluster (first steps chosen on PET-MAD-S v1.6.0, corrected to them), in the DFT code (82 atoms): 54 s on 8 vCPUs (AMD EPYC).", "r²SCAN+rVV10 points that relax a cluster, with the search for lower states (first steps chosen on PET-OMat-S v1.0.0, corrected to them), in the DFT code, 4 runs (81 to 82 atoms): 838 to 2,169 s each on 16 vCPUs (AMD EPYC, Intel Xeon).", "r²SCAN+rVV10 points that relax a cluster, with the search for lower states (first steps chosen on PET-MAD-S v1.6.0, corrected to them), in the DFT code (82 atoms): 648 s on 16 vCPUs (AMD EPYC).", "RPBE points that relax a cluster, with the search for lower states (first steps chosen on PET-MAD-S v1.6.0, corrected to them), in the DFT code (82 atoms): 444 s on 16 vCPUs (Intel Xeon).", "PBEsol points that relax a cluster, with the search for lower states (first steps chosen on PET-MAD-S v1.6.0, corrected to them), in the DFT code (82 atoms): 286 s on 16 vCPUs (AMD EPYC).", "r²SCAN+rVV10 single points of a cluster lifted off its slab, with the search for lower states, in the DFT code, 2 runs (2 atoms): 31 to 34 s each on 8 vCPUs (AMD EPYC).", "RPBE points that relax a cluster, with the search for lower states (first steps chosen on PET-OMat-S v1.0.0, corrected to them), in the DFT code, 3 runs (81 to 82 atoms): 304 to 548 s each on 16 vCPUs (AMD EPYC, Intel Xeon).", "PBEsol points that relax a cluster, with the search for lower states (first steps chosen on PET-OMat-S v1.0.0, corrected to them), in the DFT code, 3 runs (81 to 82 atoms): 490 to 709 s each on 16 vCPUs (AMD EPYC, Intel Xeon).", "r²SCAN+rVV10 relaxation of a clean slab (80 atoms): 507 s on 16 vCPUs (AMD EPYC).", "test of whether clusters break a slab's bonds, on the learned potential PET-MAD-S v1.6.0 (84 atoms): 75 s on 4 vCPUs (Intel Xeon).", "test of whether clusters break a slab's bonds, on the learned potential PET-OMat-S v1.0.0 (84 atoms): 54 s on 4 vCPUs (Intel Xeon).", "drawing of a cluster's random starts, 14 runs (81 to 86 atoms): 2 to 3 s each on 4 vCPUs (AMD EPYC).", "RPBE relaxation of a clean slab, 2 runs (80 atoms): 26 to 483 s each on 16 vCPUs (AMD EPYC).", "PBEsol relaxation of a clean slab, 2 runs (80 atoms): 29 to 568 s each on 16 vCPUs (AMD EPYC).", "r²SCAN+rVV10 single point of a clean slab, with the search for lower states, in the DFT code (80 atoms): 492 s on 16 vCPUs (AMD EPYC).", "r²SCAN+rVV10 states of a free atom in the DFT code (1 atoms): 30 s on 8 vCPUs (AMD EPYC).", "r²SCAN+rVV10 relaxation of a bulk metal in the DFT code (1 atoms): 10 s on 8 vCPUs (AMD EPYC).", "RPBE single point of a clean slab, with the search for lower states, in the DFT code (80 atoms): 256 s on 16 vCPUs (AMD EPYC).", "RPBE states of a free atom in the DFT code (1 atoms): 12 s on 8 vCPUs (AMD EPYC).", "RPBE relaxation of a bulk metal in the DFT code (1 atoms): 8 s on 8 vCPUs (AMD EPYC).", "PBEsol single point of a clean slab, with the search for lower states, in the DFT code (80 atoms): 253 s on 16 vCPUs (AMD EPYC).", "PBEsol states of a free atom in the DFT code (1 atoms): 11 s on 8 vCPUs (AMD EPYC).", "PBEsol relaxation of a bulk metal in the DFT code (1 atoms): 8 s on 8 vCPUs (AMD EPYC)."]}